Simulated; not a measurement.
{"formula": "Ca4Ru2O9", "space_group": "P2_1/c", "property": "Bader charges", "method": {"name": "r²SCAN, with Bader's analysis of the density", "program": "our DFT code", "known_error": "In our tests on over 100 crystals, our DFT code's and VASP's mean charges of an element differed by 0.01 e in the median, and by about 0.3 e at most, in perchlorates, where our DFT code's match a calculation with all the electrons."}, "notes": ["Sites are numbered by element in the order of the structure's list, and are given only where an element's atoms differ by 0.05 e or more.", "A Bader charge is not an oxidation state: in a salt it's usually smaller, and in an alloy it also counts how the atoms share the space.", "Our own script averages the atoms' charges, and gives any maximum of the density on a bond between two like atoms of a non-metal or metalloid to those atoms.", "The remaining notes are on the crystal's structure and ground state.", "r²SCAN can choose the wrong magnetic order, or give one to a crystal that really has none."], "caution": "The crystal's structure or ground state is in some doubt; see the notes after the results.", "structure": {"cell": {"a": 13.525, "b": 5.683, "c": 9.541, "beta": 90.92}, "sites": [["Ca", "2a", 0, 0, 0], ["Ca", "2b", 0.5, 0, 0], ["Ca", "4e", 0.0799, 0.0596, 0.332], ["Ca", "4e", 0.2553, 0.5631, 0.512], ["Ca", "4e", 0.4085, 0.059, 0.6641], ["Ru", "4e", 0.1689, 0.5033, 0.1734], ["Ru", "4e", 0.3299, 0.0064, 0.3395], ["O", "4e", 0.0588, 0.1767, 0.6091], ["O", "4e", 0.0938, 0.717, 0.6499], ["O", "4e", 0.1291, 0.0395, 0.8594], ["O", "4e", 0.2151, 0.535, 0.9709], ["O", "4e", 0.2503, 0.2043, 0.2009], ["O", "4e", 0.2847, 0.7062, 0.2363], ["O", "4e", 0.3679, 0.2175, 0.9349], ["O", "4e", 0.4049, 0.6815, 0.966], ["O", "4e", 0.4403, 0.0367, 0.2191]], "relaxed_in": "r²SCAN", "starting_structure": "a guess, made by putting other elements into another crystal's structure, and relaxing or resizing it with learned potentials"}, "values": {"mean_charges_e": {"Ca": 1.59, "Ru": 2.11, "O": -1.18}, "charges_of_unlike_sites_e": {"Ca1": 1.55, "Ca2": 1.55, "Ca3": 1.61, "Ca4": 1.6, "Ca5": 1.61}, "mean_basin_volumes_Å3": {"Ca": 11.4, "Ru": 9.9, "O": 13.1}}, "ground_state": {"method": "r²SCAN", "program": "our DFT code", "energy_above_hull_meV_per_atom": 0, "magnetic_order": "antiferromagnetic"}, "notes_on_the_results": {"notes": ["The remaining notes are on the crystal's structure and ground state.", "Without a U, the gap in r²SCAN of a compound with moments on an open d shell can be several times too narrow.", "The ground state leaves out spin–orbit coupling, which is strong on Ru, and can change or remove the moments, and with them the order and any gap."]}, "run_times": {"this_property": ["Our DFT code, r²SCAN single point with Bader charges (60 atoms, 60 k-points, spin-polarised): 4.3 min on 16 vCPUs (AMD EPYC)."]}}